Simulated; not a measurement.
{"material": "Cc Cu₂GeSe₃(010) on P4₁2₁2 MgAs₄(100)", "family": "junctions of semiconductors and insulators", "design": {"substrate": "MgAs4", "film": "Cu2GeSe3", "fit": 1}, "method": "One abrupt interface between two stoichiometric slabs in vacuum, at 0 K, with the film strained to the substrate. Indices are on the axes of each space group's standard setting. Each crystal was relaxed beforehand in r²SCAN+rVV10 in VASP. The learned potential PET-MAD ranked its faces and endings, and with D3 chose the arrangement, and but for magnetic metals and some other magnets set the film's thinning and inner displacements and each slab's far face, which DFT holds as they are. r²SCAN+rVV10 in our DFT code (PAW, 480 eV, dipole correction) relaxed up to 6 Å on each side of the interface, and the same atoms of each slab alone, for up to three pairs of endings. The values are those of the pair with the highest work of separation less the cost of its two cuts, which is the potential's less what the bare slabs gain in DFT. Band edges are those of the unstrained bulk crystals in HSE06, plus any spin–orbit shift from r²SCAN in VASP, lined up by the atoms' potentials in each slab's middle, and followed to the interface along any field there.", "check_against_measurements": {"summary": "The valence offsets were compared with published measurements on 103 pairs, whatever face was measured, and the conduction offsets on 40, many of them derived from measured gaps. They were 0.91 and 0.93 eV off (root mean square). Half of the valence offsets were within 0.38 eV, but 19 missed by over 1 eV, and the worst by 3.9 eV. Sorted afterwards, those with a face that is said to be made neutral by a partly filled plane, or with a warning of a field, did no better than predicting no change, and those with a gap of over 6 eV were about 1.2 eV off. The work and the dipole are unchecked. About a fifth of the library was added after this comparison: most of its magnets, ordered alloys and semimetals, every crystal of over 24 atoms, and those with Pr, Nd or a noble gas.", "properties": {"valence offset": {"bar": "missed, with a mean error in a change of 0.92 eV, against a bar of 0.35 and 1.76 for predicting no change", "least_change_taken_as_resolved": "0.95 eV"}, "conduction offset": {"bar": "missed, with a mean error in a change of 0.70 eV, against a bar of 0.35 and 1.42 for predicting no change", "least_change_taken_as_resolved": "0.95 eV"}}}, "known_limit": "Our DFT code often warns that a k-mesh, which is shifted off Γ, lacks the crystal's symmetry. For 107 bulk crystals with that warning, the HSE06 gaps were within 0.1 eV of VASP's. Its effect on the slabs is untested.", "warnings": ["Nothing tests how far the two crystals would react in time, or whether this interface could be grown. Other faces, endings or oxygen contents can give very different values."], "caution": "Some of these results are doubtful; see the notes after them.", "substrate": {"formula": "MgAs4", "space_group": "P4_12_12", "lattice_lengths_A": [5.401, 5.401, 15.846], "face": "(100)", "cells_in_the_ending": 1, "outer_planes_before_relaxing": "Mg, As at 0.9 Å, As₂ at 1.5 Å, As at 2.0 Å (the cut goes through a plane of As₃, and leaves it partly filled, with As)", "on_the_relaxed_bare_face": "each element's outermost atom lies at a depth of 0.0 Å for As and 0.2 Å for Mg", "hse06_gap_eV": 1.4, "r2scan_rvv10_gap_without_spin_orbit_coupling_eV": 1.08, "spin_orbit_coupling_included": true, "bare_ionisation_energy_eV": 4.85, "bare_electron_affinity_eV": 3.45}, "film": {"formula": "Cu2GeSe3", "space_group": "Cc", "lattice_lengths_A": [6.754, 11.783, 6.797], "face": "(010)", "cells_in_the_ending": 1, "outer_planes_before_relaxing": "CuGeSe₂, Cu₂Se₂ at 1.9 Å", "on_the_relaxed_bare_face": "each element's outermost atom lies at a depth of 0.0 Å for Se, 0.8 Å for Ge and 0.9 Å for Cu", "note": "The lattice lengths are the unstrained crystal's, and the bare levels the strained film's.", "hse06_gap_eV": 0.48, "r2scan_rvv10_gap_without_spin_orbit_coupling_eV": 0.08, "spin_orbit_coupling_included": true, "bare_ionisation_energy_eV": 5.32, "bare_electron_affinity_eV": 4.84}, "fit": "4 cells of Cu₂GeSe₃(010) on 2 of MgAs₄(100), with [10-1] along [010], in 171.1 Å² and 372 atoms; the film is strained by +0.9% and −2.2% in the plane and +0.9% along its normal", "values": {"valence_offset_eV": -0.14, "conduction_offset_eV": -1.06, "work_of_separation_J_per_m2": 0.69, "shortest_distance_across_A": 2.32, "interface_dipole_eV": 0.33, "alignment": "between types I and II, as the two valence edges are nearly level"}, "standard_errors": {}, "definitions": {"valence_offset_eV": "The film's valence edge less the substrate's.", "conduction_offset_eV": "The film's conduction edge less the substrate's.", "work_of_separation_J_per_m2": "The energy to part the interface into two relaxed slabs, with the film still strained.", "shortest_distance_across_A": "The shortest distance between an atom of the substrate and one of the film.", "interface_dipole_eV": "How far joining raises the film's levels against the substrate's, from where a common vacuum level puts them."}, "search": ["the learned potential PET-MAD, with D3's dispersion, relaxed 64 placings of 2 pairs of endings, and has a work of separation of 0.73 J/m² for this one", "MgAs₄ ends, before relaxing and in one cell of its face, in Mg, As at 0.9 Å, As₂ at 1.5 Å, As at 2.0 Å (the cut goes through a plane of As₃, and leaves it partly filled, with As)", "Cu₂GeSe₃ ends, before relaxing and in one cell of its face, in CuGeSe₂, Cu₂Se₂ at 1.9 Å"], "other_endings": ["in the same DFT with MgAs₄ ending in Mg, As at 1.1 Å, As at 1.5 Å, As at 2.0 Å (the cut goes through a plane of As₂, and leaves it partly filled, with As), which ranks 0.10 J/m² behind: valence offset +0.10 eV, conduction offset −0.81 eV, dipole +0.29 eV and work of separation 0.55 J/m², with a bare ionisation energy of 5.13 eV for MgAs₄ and Cu–As nearest across (its joined cell's furthest atom, of Ge, moved 1.07 Å; less sure, for a field in a slab, next to no gap in the joined cell, states deep in a bare slab's gap and an unsettled relaxation)"], "bonding": "shortest distance across 2.32 Å (Cu–As, the film's atom first); contacts within 1.17 times their covalent radii and 0.7 Å of both atoms' shortest: Cu–As 1.2 per nm² at 2.32–2.38 Å, Ge–As 1.2 per nm² at 2.42–2.48 Å, Se–Mg 1.8 per nm² at 2.48–2.81 Å, Se–As 1.2 per nm² at 2.50–2.55 Å", "structure": {"cell_A": [[10.801, 0.0, 0.0], [0.0, 15.846, 0.0], [0.0, 0.0, 61.44]], "symbols": "Mg As As As As Mg As As As As As As As As Mg Mg As As As As As As As As Mg Mg As As As As As As As As Mg Mg As As As As As As As As Mg Mg As As As As As As As As Mg Mg As As As As As As As As Mg Mg As As As As As As As As Mg Mg As As As As As As As As Mg As As As As Mg Mg As As As As Mg As As As As As As As As Mg Mg As As As As As As As As Mg Mg As As As As As As As As Mg Mg As As As As As As As As Mg Mg As As As As As As As As Mg Mg As As As As As As As As Mg Mg As As As As As As As As Mg Mg As As As As As As As As Mg As As As As Mg Se Se Cu Ge Cu Se Se Cu Ge Cu Se Se Se Se Cu Ge Cu Se Se Cu Ge Cu Se Se Se Se Cu Ge Cu Se Se Cu Ge Cu Se Se Se Se Cu Ge Cu Se Se Cu Ge Cu Se Se Se Se Cu Ge Cu Se Se Cu Ge Cu Se Se Se Se Cu Ge Cu Se Se Cu Ge Cu Se Se Se Se Cu Ge Cu Se Se Cu Ge Cu Se Se Se Se Cu Ge Cu Se Se Cu Ge Cu Se Se Se Se Cu Ge Cu Se Se Cu Ge Cu Se Se Se Se Cu Ge Cu Se Se Cu Ge Cu Se Se Se Se Cu Ge Cu Se Se Cu Ge Cu Se Se Se Se Cu Ge Cu Se Se Cu Ge Cu Se Se Se Se Cu Ge Cu Se Se Cu Ge Cu Se Se Se Se Cu Ge Cu Se Se Cu Ge Cu Se Se Se Se Cu Ge Cu Se Se Cu Ge Cu Se Se Se Se Cu Ge Cu Se Se Cu Ge Cu Se Se", "substrate_atoms": 180, "positions_from_the_learned_potential_A": [[1.71, 11.59, 6.92], [3.16, 13.8, 6.72], [0.35, 0.22, 7.96], [2.86, 9.39, 7.44], [4.82, 12.49, 7.92], [1.17, 8.07, 8.98], [2.42, 14.98, 8.72], [5.26, 2.16, 9.09], [3.48, 10.89, 9.26], [4.89, 5.96, 9.4], [0.49, 13.81, 9.7], [1.85, 3.29, 9.95], [0.07, 10.02, 10.34], [3.17, 7.16, 10.61], [4.32, 0.04, 10.69], [1.68, 11.9, 11.33], [0.38, 4.74, 11.31], [2.81, 1.98, 11.75], [4.46, 8.67, 12.06], [3.26, 13.89, 12.2], [2.16, 5.94, 12.44], [0.95, 0.75, 12.68], [2.58, 9.9, 12.86], [5.04, 12.63, 13.27], [3.77, 3.96, 13.39], [1.07, 7.92, 13.95], [2.34, 15.1, 14.07], [5.28, 1.98, 14.48], [3.65, 11.14, 14.66], [4.86, 5.94, 14.9], [0.54, 13.87, 15.14], [1.75, 3.22, 15.38], [0.12, 9.9, 15.56], [3.06, 7.18, 15.97], [4.33, 0.0, 16.09], [1.63, 11.88, 16.65], [0.36, 4.71, 16.78], [2.82, 1.98, 17.18], [4.45, 8.67, 17.36], [3.24, 13.86, 17.6], [2.16, 5.94, 17.84], [0.95, 0.75, 18.08], [2.58, 9.9, 18.26], [5.04, 12.63, 18.67], [3.77, 3.96, 18.79], [1.07, 7.92, 19.36], [2.34, 15.1, 19.48], [5.28, 1.98, 19.88], [3.65, 11.14, 20.06], [4.86, 5.94, 20.3], [0.54, 13.87, 20.54], [1.75, 3.22, 20.78], [0.12, 9.9, 20.96], [3.06, 7.18, 21.37], [4.33, 0.0, 21.49], [1.63, 11.88, 22.06], [0.36, 4.71, 22.18], [2.82, 1.98, 22.58], [4.45, 8.67, 22.76], [3.24, 13.86, 23.0], [2.16, 5.94, 23.25], [0.95, 0.75, 23.48], [2.58, 9.9, 23.66], [5.04, 12.63, 24.07], [3.77, 3.96, 24.19], [1.07, 7.92, 24.76], [2.34, 15.1, 24.88], [5.28, 1.98, 25.28], [3.65, 11.14, 25.46], [4.82, 5.93, 25.78], [0.57, 13.85, 25.93], [1.73, 3.3, 26.11], [0.04, 9.82, 26.39], [2.97, 7.12, 26.85], [4.35, 15.84, 26.79], [1.59, 11.74, 27.4], [0.32, 4.71, 27.59], [2.88, 2.04, 27.83], [4.37, 8.6, 28.23], [3.21, 13.73, 28.08], [1.97, 6.02, 28.78], [0.87, 0.97, 28.64], [2.5, 9.89, 29.16], [5.02, 12.6, 29.3], [3.35, 3.91, 29.78], [2.26, 15.15, 29.74], [5.47, 2.23, 30.58], [4.15, 10.76, 30.66], [0.34, 14.2, 30.88], [4.17, 0.16, 31.3], [7.11, 11.59, 6.92], [8.56, 13.8, 6.72], [5.76, 0.22, 7.96], [8.26, 9.39, 7.44], [10.22, 12.49, 7.92], [6.57, 8.07, 8.98], [7.82, 14.98, 8.72], [10.66, 2.16, 9.09], [8.88, 10.89, 9.26], [10.29, 5.96, 9.4], [5.89, 13.81, 9.7], [7.25, 3.29, 9.95], [5.47, 10.02, 10.34], [8.57, 7.16, 10.61], [9.73, 0.04, 10.69], [7.08, 11.9, 11.33], [5.78, 4.74, 11.31], [8.21, 1.98, 11.75], [9.87, 8.67, 12.06], [8.67, 13.89, 12.2], [7.56, 5.94, 12.44], [6.35, 0.75, 12.68], [7.98, 9.9, 12.86], [10.44, 12.63, 13.27], [9.17, 3.96, 13.39], [6.47, 7.92, 13.95], [7.74, 15.1, 14.07], [10.68, 1.98, 14.48], [9.05, 11.14, 14.66], [10.26, 5.94, 14.9], [5.94, 13.87, 15.14], [7.15, 3.22, 15.38], [5.52, 9.9, 15.56], [8.46, 7.18, 15.97], [9.73, 0.0, 16.09], [7.03, 11.88, 16.65], [5.76, 4.71, 16.78], [8.22, 1.98, 17.18], [9.86, 8.67, 17.36], [8.64, 13.86, 17.6], [7.56, 5.94, 17.84], [6.35, 0.75, 18.08], [7.98, 9.9, 18.26], [10.44, 12.63, 18.67], [9.17, 3.96, 18.79], [6.47, 7.92, 19.36], [7.74, 15.1, 19.48], [10.68, 1.98, 19.88], [9.05, 11.14, 20.06], [10.26, 5.94, 20.3], [5.94, 13.87, 20.54], [7.15, 3.22, 20.78], [5.52, 9.9, 20.96], [8.46, 7.18, 21.37], [9.73, 0.0, 21.49], [7.03, 11.88, 22.06], [5.76, 4.71, 22.18], [8.22, 1.98, 22.58], [9.86, 8.67, 22.76], [8.64, 13.86, 23.0], [7.56, 5.94, 23.25], [6.35, 0.75, 23.48], [7.98, 9.9, 23.66], [10.44, 12.63, 24.07], [9.17, 3.96, 24.19], [6.47, 7.92, 24.76], [7.74, 15.1, 24.88], [10.68, 1.98, 25.28], [9.05, 11.14, 25.46], [10.21, 5.96, 25.73], [5.97, 13.85, 25.93], [7.12, 3.29, 26.12], [5.44, 9.83, 26.39], [8.36, 7.11, 26.86], [9.75, 15.83, 26.8], [7.0, 11.74, 27.45], [5.74, 4.68, 27.65], [8.26, 2.01, 27.82], [9.79, 8.56, 28.22], [8.63, 13.73, 28.15], [7.45, 5.98, 28.8], [6.32, 0.89, 28.69], [7.98, 9.88, 29.21], [10.41, 12.52, 29.33], [9.06, 3.9, 29.54], [7.67, 15.12, 29.87], [0.24, 2.4, 30.51], [9.66, 10.68, 30.76], [5.84, 14.04, 31.02], [9.63, 0.47, 31.31], [5.69, 5.78, 54.6], [5.64, 9.69, 54.72], [4.75, 11.68, 53.8], [4.66, 7.75, 53.94], [6.78, 9.72, 52.6], [2.85, 7.69, 52.47], [8.22, 7.75, 52.44], [1.49, 9.68, 52.51], [4.18, 11.59, 50.52], [4.2, 7.81, 50.49], [5.53, 5.76, 50.49], [5.63, 9.73, 50.49], [2.94, 7.72, 48.48], [8.21, 7.75, 48.49], [6.89, 9.8, 48.46], [1.5, 9.6, 48.45], [4.22, 11.69, 46.55], [5.54, 5.74, 46.52], [5.54, 9.7, 46.5], [4.23, 7.73, 46.47], [6.9, 9.6, 44.57], [1.49, 9.8, 44.56], [2.81, 7.75, 44.54], [8.34, 7.72, 44.55], [5.64, 5.74, 42.53], [5.51, 9.73, 42.54], [4.19, 11.78, 42.52], [4.2, 7.62, 42.51], [6.92, 9.71, 40.61], [2.84, 7.72, 40.58], [8.24, 7.72, 40.56], [1.53, 9.71, 40.52], [4.2, 11.58, 38.63], [4.19, 7.82, 38.62], [5.51, 5.77, 38.59], [5.64, 9.7, 38.6], [2.95, 7.74, 36.59], [8.23, 7.74, 36.59], [6.87, 9.75, 36.57], [1.49, 9.59, 36.56], [4.29, 11.52, 34.65], [5.51, 5.86, 34.61], [5.66, 9.62, 34.55], [4.08, 7.85, 34.47], [6.76, 9.37, 32.34], [1.95, 9.46, 33.2], [3.07, 7.64, 32.35], [8.53, 7.7, 32.45], [5.69, 13.71, 54.6], [5.64, 1.76, 54.72], [4.75, 3.76, 53.8], [4.66, 15.67, 53.94], [6.78, 1.79, 52.6], [2.85, 15.62, 52.47], [8.22, 15.67, 52.44], [1.49, 1.76, 52.51], [4.18, 3.67, 50.52], [4.2, 15.74, 50.49], [5.53, 13.68, 50.49], [5.63, 1.8, 50.49], [2.94, 15.64, 48.48], [8.21, 15.68, 48.49], [6.89, 1.88, 48.46], [1.5, 1.68, 48.45], [4.22, 3.77, 46.55], [5.54, 13.66, 46.52], [5.54, 1.78, 46.5], [4.23, 15.65, 46.47], [6.9, 1.68, 44.57], [1.49, 1.87, 44.56], [2.81, 15.67, 44.54], [8.34, 15.64, 44.55], [5.64, 13.66, 42.53], [5.51, 1.81, 42.54], [4.19, 3.86, 42.52], [4.2, 15.54, 42.51], [6.92, 1.79, 40.61], [2.84, 15.64, 40.58], [8.24, 15.64, 40.56], [1.53, 1.79, 40.52], [4.2, 3.66, 38.63], [4.19, 15.74, 38.62], [5.51, 13.69, 38.59], [5.64, 1.78, 38.6], [2.9, 15.66, 36.68], [8.19, 15.69, 36.66], [6.86, 1.93, 36.56], [1.49, 1.73, 36.54], [4.14, 3.91, 34.48], [5.5, 13.61, 34.72], [5.49, 1.96, 34.6], [4.41, 15.73, 34.81], [6.85, 2.0, 32.63], [1.43, 2.06, 32.56], [2.6, 15.79, 33.2], [8.06, 15.77, 33.16], [0.29, 9.75, 54.6], [0.24, 13.65, 54.72], [10.15, 15.64, 53.8], [10.06, 11.71, 53.94], [1.38, 13.68, 52.6], [8.25, 11.65, 52.47], [2.82, 11.71, 52.44], [6.89, 13.65, 52.51], [9.58, 15.55, 50.52], [9.6, 11.78, 50.49], [0.13, 9.72, 50.49], [0.23, 13.69, 50.49], [8.34, 11.68, 48.48], [2.81, 11.71, 48.49], [1.49, 13.76, 48.46], [6.9, 13.56, 48.45], [9.62, 15.65, 46.55], [0.14, 9.7, 46.52], [0.14, 13.66, 46.5], [9.63, 11.69, 46.47], [1.5, 13.56, 44.57], [6.89, 13.76, 44.56], [8.21, 11.71, 44.54], [2.94, 11.68, 44.55], [0.24, 9.7, 42.53], [0.11, 13.7, 42.54], [9.59, 15.74, 42.52], [9.6, 11.58, 42.51], [1.52, 13.67, 40.61], [8.24, 11.68, 40.58], [2.84, 11.68, 40.56], [6.93, 13.67, 40.52], [9.6, 15.54, 38.63], [9.59, 11.78, 38.62], [0.11, 9.73, 38.59], [0.24, 13.66, 38.6], [8.31, 11.65, 36.62], [2.82, 11.7, 36.58], [1.49, 13.75, 36.59], [6.92, 13.54, 36.6], [9.8, 15.75, 34.85], [0.11, 9.64, 34.65], [0.04, 13.61, 34.71], [9.57, 11.6, 34.59], [1.55, 13.67, 32.9], [7.05, 13.48, 32.92], [8.27, 11.47, 32.62], [2.88, 11.62, 32.69], [0.29, 1.82, 54.6], [0.24, 5.73, 54.72], [10.15, 7.72, 53.8], [10.06, 3.78, 53.94], [1.38, 5.76, 52.6], [8.25, 3.73, 52.47], [2.82, 3.79, 52.44], [6.89, 5.72, 52.51], [9.58, 7.63, 50.52], [9.6, 3.85, 50.49], [0.13, 1.8, 50.49], [0.23, 5.76, 50.49], [8.34, 3.76, 48.48], [2.81, 3.79, 48.49], [1.49, 5.84, 48.46], [6.9, 5.64, 48.45], [9.62, 7.73, 46.55], [0.14, 1.78, 46.52], [0.14, 5.74, 46.5], [9.63, 3.77, 46.47], [1.5, 5.64, 44.57], [6.89, 5.84, 44.56], [8.21, 3.79, 44.54], [2.94, 3.76, 44.55], [0.24, 1.78, 42.53], [0.11, 5.77, 42.54], [9.59, 7.82, 42.52], [9.6, 3.66, 42.51], [1.52, 5.75, 40.61], [8.24, 3.76, 40.58], [2.84, 3.76, 40.56], [6.93, 5.75, 40.52], [9.6, 7.62, 38.63], [9.59, 3.86, 38.62], [0.11, 1.81, 38.59], [0.24, 5.74, 38.6], [8.34, 3.8, 36.56], [2.83, 3.82, 36.57], [1.5, 5.86, 36.58], [6.87, 5.65, 36.54], [9.57, 7.59, 34.57], [0.1, 1.98, 34.64], [0.3, 5.8, 34.56], [9.57, 4.02, 34.49], [1.33, 5.92, 32.3], [7.4, 5.84, 33.23], [8.37, 3.84, 32.41], [2.91, 3.97, 32.44]], "relaxed_positions_A": [[1.71, 11.59, 6.92], [3.16, 13.8, 6.72], [0.35, 0.22, 7.96], [2.86, 9.39, 7.44], [4.82, 12.49, 7.92], [1.17, 8.07, 8.98], [2.42, 14.98, 8.72], [5.26, 2.16, 9.09], [3.48, 10.89, 9.26], [4.89, 5.96, 9.4], [0.49, 13.81, 9.7], [1.85, 3.29, 9.95], [0.07, 10.02, 10.34], [3.17, 7.16, 10.61], [4.32, 0.04, 10.69], [1.68, 11.9, 11.33], [0.38, 4.74, 11.31], [2.81, 1.98, 11.75], [4.46, 8.67, 12.06], [3.26, 13.89, 12.2], [2.16, 5.94, 12.44], [0.95, 0.75, 12.68], [2.58, 9.9, 12.86], [5.04, 12.63, 13.27], [3.77, 3.96, 13.39], [1.07, 7.92, 13.95], [2.34, 15.1, 14.07], [5.28, 1.98, 14.48], [3.65, 11.14, 14.66], [4.86, 5.94, 14.9], [0.54, 13.87, 15.14], [1.75, 3.22, 15.38], [0.12, 9.9, 15.56], [3.06, 7.18, 15.97], [4.33, 0.0, 16.09], [1.63, 11.88, 16.65], [0.36, 4.71, 16.78], [2.82, 1.98, 17.18], [4.45, 8.67, 17.36], [3.24, 13.86, 17.6], [2.16, 5.94, 17.84], [0.95, 0.75, 18.08], [2.58, 9.9, 18.26], [5.04, 12.63, 18.67], [3.77, 3.96, 18.79], [1.07, 7.92, 19.36], [2.34, 15.1, 19.48], [5.28, 1.98, 19.88], [3.65, 11.14, 20.06], [4.86, 5.94, 20.3], [0.54, 13.87, 20.54], [1.75, 3.22, 20.78], [0.12, 9.9, 20.96], [3.06, 7.18, 21.37], [4.33, 0.0, 21.49], [1.63, 11.88, 22.06], [0.36, 4.71, 22.18], [2.82, 1.98, 22.58], [4.45, 8.67, 22.76], [3.24, 13.86, 23.0], [2.16, 5.94, 23.25], [0.95, 0.75, 23.48], [2.58, 9.9, 23.66], [5.04, 12.63, 24.07], [3.77, 3.96, 24.19], [1.07, 7.92, 24.76], [2.34, 15.1, 24.88], [5.28, 1.98, 25.28], [3.65, 11.14, 25.46], [4.81, 5.94, 25.81], [0.55, 13.85, 25.93], [1.73, 3.31, 26.12], [0.02, 9.81, 26.42], [2.97, 7.14, 26.88], [4.33, 15.84, 26.78], [1.6, 11.73, 27.39], [0.35, 4.74, 27.61], [2.9, 2.05, 27.85], [4.38, 8.62, 28.27], [3.2, 13.72, 28.09], [2.01, 6.03, 28.83], [0.89, 1.0, 28.66], [2.47, 9.84, 29.2], [5.0, 12.58, 29.3], [3.55, 3.96, 29.68], [2.22, 15.13, 29.76], [5.48, 2.19, 30.62], [4.14, 10.76, 30.67], [0.31, 14.18, 30.91], [4.14, 0.13, 31.29], [7.11, 11.59, 6.92], [8.56, 13.8, 6.72], [5.76, 0.22, 7.96], [8.26, 9.39, 7.44], [10.22, 12.49, 7.92], [6.57, 8.07, 8.98], [7.82, 14.98, 8.72], [10.66, 2.16, 9.09], [8.88, 10.89, 9.26], [10.29, 5.96, 9.4], [5.89, 13.81, 9.7], [7.25, 3.29, 9.95], [5.47, 10.02, 10.34], [8.57, 7.16, 10.61], [9.73, 0.04, 10.69], [7.08, 11.9, 11.33], [5.78, 4.74, 11.31], [8.21, 1.98, 11.75], [9.87, 8.67, 12.06], [8.67, 13.89, 12.2], [7.56, 5.94, 12.44], [6.35, 0.75, 12.68], [7.98, 9.9, 12.86], [10.44, 12.63, 13.27], [9.17, 3.96, 13.39], [6.47, 7.92, 13.95], [7.74, 15.1, 14.07], [10.68, 1.98, 14.48], [9.05, 11.14, 14.66], [10.26, 5.94, 14.9], [5.94, 13.87, 15.14], [7.15, 3.22, 15.38], [5.52, 9.9, 15.56], [8.46, 7.18, 15.97], [9.73, 0.0, 16.09], [7.03, 11.88, 16.65], [5.76, 4.71, 16.78], [8.22, 1.98, 17.18], [9.86, 8.67, 17.36], [8.64, 13.86, 17.6], [7.56, 5.94, 17.84], [6.35, 0.75, 18.08], [7.98, 9.9, 18.26], [10.44, 12.63, 18.67], [9.17, 3.96, 18.79], [6.47, 7.92, 19.36], [7.74, 15.1, 19.48], [10.68, 1.98, 19.88], [9.05, 11.14, 20.06], [10.26, 5.94, 20.3], [5.94, 13.87, 20.54], [7.15, 3.22, 20.78], [5.52, 9.9, 20.96], [8.46, 7.18, 21.37], [9.73, 0.0, 21.49], [7.03, 11.88, 22.06], [5.76, 4.71, 22.18], [8.22, 1.98, 22.58], [9.86, 8.67, 22.76], [8.64, 13.86, 23.0], [7.56, 5.94, 23.25], [6.35, 0.75, 23.48], [7.98, 9.9, 23.66], [10.44, 12.63, 24.07], [9.17, 3.96, 24.19], [6.47, 7.92, 24.76], [7.74, 15.1, 24.88], [10.68, 1.98, 25.28], [9.05, 11.14, 25.46], [10.2, 5.97, 25.76], [5.96, 13.85, 25.94], [7.11, 3.3, 26.14], [5.44, 9.83, 26.41], [8.34, 7.12, 26.88], [9.74, 15.83, 26.78], [7.0, 11.74, 27.43], [5.74, 4.7, 27.68], [8.28, 2.01, 27.83], [9.77, 8.56, 28.27], [8.63, 13.71, 28.17], [7.46, 5.99, 28.84], [6.34, 0.9, 28.7], [7.97, 9.89, 29.28], [10.42, 12.51, 29.33], [9.14, 3.94, 29.5], [7.61, 15.06, 29.88], [0.2, 2.34, 30.58], [9.72, 10.66, 30.77], [5.78, 13.99, 31.06], [9.54, 0.4, 31.29], [5.67, 5.8, 54.64], [5.62, 9.71, 54.75], [4.73, 11.7, 53.83], [4.64, 7.77, 53.97], [6.76, 9.74, 52.63], [2.82, 7.71, 52.5], [8.2, 7.77, 52.47], [1.47, 9.7, 52.54], [4.16, 11.61, 50.56], [4.18, 7.83, 50.53], [5.51, 5.78, 50.52], [5.61, 9.75, 50.52], [2.92, 7.74, 48.51], [8.19, 7.77, 48.52], [6.87, 9.82, 48.5], [1.48, 9.62, 48.48], [4.2, 11.71, 46.59], [5.52, 5.76, 46.55], [5.52, 9.72, 46.54], [4.21, 7.75, 46.5], [6.88, 9.62, 44.61], [1.46, 9.82, 44.59], [2.79, 7.77, 44.57], [8.32, 7.74, 44.58], [5.62, 5.76, 42.57], [5.49, 9.75, 42.58], [4.17, 11.8, 42.55], [4.18, 7.64, 42.54], [6.9, 9.73, 40.64], [2.82, 7.74, 40.61], [8.22, 7.74, 40.59], [1.51, 9.73, 40.56], [4.18, 11.6, 38.66], [4.17, 7.84, 38.65], [5.49, 5.79, 38.63], [5.62, 9.72, 38.63], [2.95, 7.76, 36.6], [8.22, 7.74, 36.59], [6.87, 9.75, 36.61], [1.48, 9.61, 36.59], [4.33, 11.55, 34.69], [5.46, 5.86, 34.62], [5.71, 9.65, 34.53], [4.13, 7.9, 34.5], [6.84, 9.46, 32.29], [1.94, 9.48, 33.23], [3.08, 7.66, 32.39], [8.51, 7.69, 32.5], [5.67, 13.73, 54.64], [5.62, 1.78, 54.75], [4.73, 3.77, 53.83], [4.64, 15.69, 53.97], [6.76, 1.81, 52.63], [2.82, 15.63, 52.5], [8.2, 15.69, 52.47], [1.47, 1.78, 52.54], [4.16, 3.69, 50.56], [4.18, 15.76, 50.53], [5.51, 13.7, 50.52], [5.61, 1.82, 50.52], [2.92, 15.66, 48.51], [8.19, 15.7, 48.52], [6.87, 1.89, 48.5], [1.48, 1.7, 48.48], [4.2, 3.79, 46.59], [5.52, 13.68, 46.55], [5.52, 1.8, 46.54], [4.21, 15.67, 46.5], [6.88, 1.7, 44.61], [1.46, 1.89, 44.59], [2.79, 15.69, 44.57], [8.32, 15.66, 44.58], [5.62, 13.68, 42.57], [5.49, 1.83, 42.58], [4.17, 3.88, 42.55], [4.18, 15.56, 42.54], [6.9, 1.81, 40.64], [2.82, 15.66, 40.61], [8.22, 15.66, 40.59], [1.51, 1.81, 40.56], [4.18, 3.68, 38.66], [4.17, 15.76, 38.65], [5.49, 13.71, 38.63], [5.62, 1.8, 38.63], [2.89, 15.67, 36.72], [8.2, 15.72, 36.68], [6.87, 1.93, 36.59], [1.48, 1.74, 36.57], [4.12, 3.89, 34.47], [5.52, 13.64, 34.74], [5.48, 1.96, 34.65], [4.39, 15.72, 34.85], [6.86, 1.99, 32.68], [1.47, 2.04, 32.56], [2.61, 15.78, 33.23], [8.04, 15.75, 33.2], [0.27, 9.76, 54.64], [0.22, 13.67, 54.75], [10.13, 15.66, 53.83], [10.04, 11.73, 53.97], [1.36, 13.7, 52.63], [8.23, 11.67, 52.5], [2.8, 11.73, 52.47], [6.87, 13.66, 52.54], [9.56, 15.57, 50.56], [9.58, 11.8, 50.53], [0.11, 9.74, 50.52], [0.21, 13.71, 50.52], [8.32, 11.7, 48.51], [2.79, 11.73, 48.52], [1.47, 13.78, 48.5], [6.88, 13.58, 48.48], [9.6, 15.67, 46.59], [0.12, 9.72, 46.55], [0.12, 13.68, 46.54], [9.61, 11.71, 46.5], [1.48, 13.58, 44.61], [6.87, 13.78, 44.59], [8.19, 11.73, 44.57], [2.92, 11.7, 44.58], [0.22, 9.72, 42.57], [0.09, 13.71, 42.58], [9.57, 15.76, 42.55], [9.58, 11.6, 42.54], [1.5, 13.69, 40.64], [8.22, 11.7, 40.61], [2.82, 11.7, 40.59], [6.91, 13.69, 40.56], [9.58, 15.56, 38.66], [9.57, 11.8, 38.65], [0.09, 9.75, 38.63], [0.22, 13.68, 38.63], [8.31, 11.65, 36.64], [2.83, 11.71, 36.59], [1.49, 13.74, 36.63], [6.91, 13.56, 36.63], [9.78, 15.77, 34.86], [0.1, 9.64, 34.68], [0.05, 13.63, 34.75], [9.6, 11.63, 34.65], [1.55, 13.66, 32.91], [7.05, 13.47, 32.93], [8.33, 11.5, 32.67], [2.91, 11.61, 32.73], [0.27, 1.84, 54.64], [0.22, 5.74, 54.75], [10.13, 7.74, 53.83], [10.04, 3.8, 53.97], [1.36, 5.78, 52.63], [8.23, 3.75, 52.5], [2.8, 3.8, 52.47], [6.87, 5.74, 52.54], [9.56, 7.65, 50.56], [9.58, 3.87, 50.53], [0.11, 1.82, 50.52], [0.21, 5.78, 50.52], [8.32, 3.78, 48.51], [2.79, 3.81, 48.52], [1.47, 5.86, 48.5], [6.88, 5.66, 48.48], [9.6, 7.75, 46.59], [0.12, 1.8, 46.55], [0.12, 5.76, 46.54], [9.61, 3.79, 46.5], [1.48, 5.66, 44.61], [6.87, 5.86, 44.59], [8.19, 3.81, 44.57], [2.92, 3.78, 44.58], [0.22, 1.8, 42.57], [0.09, 5.79, 42.58], [9.57, 7.84, 42.55], [9.58, 3.68, 42.54], [1.5, 5.77, 40.64], [8.22, 3.78, 40.61], [2.82, 3.78, 40.59], [6.91, 5.77, 40.56], [9.58, 7.64, 38.66], [9.57, 3.87, 38.65], [0.09, 1.83, 38.63], [0.22, 5.76, 38.63], [8.34, 3.81, 36.59], [2.82, 3.84, 36.59], [1.51, 5.87, 36.63], [6.85, 5.65, 36.56], [9.59, 7.6, 34.59], [0.12, 1.97, 34.64], [0.32, 5.8, 34.58], [9.61, 3.99, 34.54], [1.35, 5.92, 32.32], [7.36, 5.82, 33.24], [8.37, 3.84, 32.49], [2.92, 3.97, 32.42]], "largest_force_eV_per_A": 0.028}, "notes_on_the_results": {"warnings": ["MgAs₄'s bare levels, and so the dipole, are those of its partly filled plane, and may be far from a real surface's. So may the line-up, where the crystals hardly bond."]}, "run_times": ["structure search with the learned potential PET-MAD and D3 (372 atoms): 1,469 s on 16 vCPUs (AMD EPYC).", "r²SCAN+rVV10 potentials and edges of a bulk crystal in our DFT code, 2 runs (12 to 20 atoms): 9 to 21 s each on 16 vCPUs (AMD EPYC).", "HSE06 band edges of a bulk crystal in our DFT code, 2 runs (12 to 20 atoms): 27 to 28 s each on 16 vCPUs (AMD EPYC).", "r²SCAN+rVV10 relaxation of a slab in our DFT code, 4 runs (372 atoms): 1,788 to 4,706 s each on 60 vCPUs (AMD EPYC, Intel Xeon).", "r²SCAN+rVV10 single point of a slab in our DFT code, 2 runs (372 atoms): 719 to 1,151 s each on 60 vCPUs (Intel Xeon).", "r²SCAN+rVV10 relaxation of a slab in our DFT code, 3 runs (180 to 192 atoms): 281 to 971 s each on 16 vCPUs (AMD EPYC, Intel Xeon).", "r²SCAN+rVV10 single point of a slab in our DFT code, 3 runs (180 to 192 atoms): 175 to 314 s each on 16 vCPUs (AMD EPYC)."]}